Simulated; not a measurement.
{"property": "how strain changes a point defect's energies", "host": "diamond", "formula": "C", "defect": "Ti on a site of C", "symbol": "Ti_C", "method": "Plane-wave PAW DFT, in a supercell of 256 sites with one k-point away from Γ, Gaussian smearing of 0.01 eV and no symmetry, at 0 K and without vibrations, dispersion or spin–orbit coupling. Each charge starts from its own lowest site, structure and spin, which a search of many sites, rebonded shapes and random moves had found in r²SCAN and HSE06, without strain. HSE06 relaxed the atoms to 0.005 eV/Å without strain, and to 0.01 at each strain of the series. DD-r²SCAN and r²SCAN each moved the atoms again, without strain. Each method has its own lattice and elastic constants, and its cutoff's middle is 390 eV in HSE06, 450 eV in DD-r²SCAN and 450 eV in r²SCAN. DD-r²SCAN is a dielectric-dependent global hybrid on r²SCAN, whose 17.3% of exact exchange is the inverse of r²SCAN's optical permittivity. G₀W₀ gives only the slope of the host's gap, on r²SCAN's orbitals and lattice and among 6×6×6 k-points. Each relaxed cell was searched for lower electronic states, with an open shell's net spin held. A strained one starts from the unstrained structure and magnetic order, so another form may come lower under strain. Dipoles come from the stress less the perfect supercell's, averaged over the defect's own symmetry. Charged formation energies have Kumagai and Oba's correction, with r²SCAN's static permittivity and its slope in the strain. Their dipoles take the band edge's own slope, in place of the program's estimated offset.", "known_error": "Against measurements, and as a share of their mean size, HSE06 missed the volumes of 12 dopants in Si, Ge, GaAs and diamond by 20% on average, the pressure shifts of 16 levels in Si, Ge, GaAs and InP by 19%, and the traceless dipoles of 6 defects in Si and diamond by 26%, with every clear sign right. Most of those levels' shifts are largely the band's own. No other host was checked, and so no oxide or nitride.", "definitions": "Strain and stress are positive in tension. The conventional cell's a lies along x and its b in the plane of x and y, and tensors are listed as xx, yy, zz, yz, xz and xy. The elastic dipole is minus the formation energy's slope in the strain, with the atoms' chemical potentials fixed. The relaxation volume is that energy's slope in the pressure, where 1 Å³ is 6.24 meV/GPa. It's the crystal's change of volume at a fixed number of sites. An atom's listed neighbours are only its nearest, and may leave out bonds that are over about a tenth longer. A charged defect's values depend on where its electrons go, and have the Fermi level tied to the valence band's top unless they name the conduction band. Where a strain splits either edge, dipoles and slopes take its mean, while the series takes the highest valence state and the lowest conduction one. Under biaxial strain the crystal is a film on the named plane with a free face, and under uniaxial stress a bar along the named direction with free sides, both by linear elasticity. Planes or directions that are alike in HSE06 are listed apart where another method tells them apart. They may be alike only by chance. Otherwise that method's state has less symmetry, or a slight distortion was averaged away in HSE06, and then which of them is singled out is arbitrary. Slopes are for the printed orientation under each equivalent plane or direction. The series takes at each sign the one that lowers the energy most, as if the defect could turn. Each charge is oriented and turned by itself, so the difference of two charges' printed slopes needn't be a level's.", "notes": ["At some strains the program doubted the state or energy of the charge +1 (changed_orbitals)."], "host_crystal": {"space_group": "Fd-3m", "a_b_c_Å": {"HSE06": [3.545, 3.545, 3.545], "DD-r²SCAN": [3.546, 3.546, 3.546], "r²SCAN": [3.56, 3.56, 3.56]}, "volume_per_atom_Å3": {"HSE06": 5.57, "DD-r²SCAN": 5.57, "r²SCAN": 5.64}, "bulk_modulus_GPa": {"HSE06": 471, "DD-r²SCAN": 471, "r²SCAN": 451}, "elastic_constants_in_HSE06_GPa": {"C11": 1138, "C12": 137, "C44": 609}, "band_gap_eV": {"HSE06": 5.33, "DD-r²SCAN": 5.62, "r²SCAN": 4.36}, "gap_under_pressure_meV_per_GPa": {"HSE06": 5.3, "DD-r²SCAN": 5.4, "r²SCAN": 5.1, "G₀W₀": 6.2}, "dipole_to_add_per_unit_charge_for_the_conduction_band_in_HSE06_eV": [2.5, 2.5, 2.5, 0.0, 0.0, 0.0]}, "states": [{"charge": 1, "net_spin_μB": 1, "structure_in_HSE06": {"point_group_within_0.04_Å": "m", "in_words": "One Ti has 3 C at 1.80 to 1.84 Å, 4 C at 2.04 to 2.22 Å and 4 C at 2.54 to 2.58 Å, and lies 0.46 Å from a site of C, which in the perfect crystal has 4 neighbours at a mean 1.53 Å. The host's other largest moves are C by 0.45 Å, C by 0.32 Å and C by 0.32 Å. The largest moments, in μB, are 0.28 on C and 0.24 on Ti.", "nearest_atoms_Å": ["Ti 0.00 0.00 0.00", "C 0.73 -0.83 -1.42", "C -1.42 -0.83 0.73", "C 0.83 1.41 0.83", "C -1.20 1.13 -1.20", "C 1.53 0.26 1.53", "C 1.51 -1.59 -0.33", "C -0.33 -1.59 1.51", "C 2.38 -0.65 0.59", "C 0.59 -0.65 2.38", "C -0.29 2.05 1.53", "C 1.53 2.05 -0.29"]}, "Bader_charges_and_volumes_in_HSE06": "Ti +1.61 e and 6.9 Å³", "elastic_dipole_eV": {"HSE06": [32.3, 33.3, 32.3, 10.6, -5.5, 10.6], "DD-r²SCAN": [32.9, 33.5, 32.9, 10.6, -5.7, 10.6], "r²SCAN": [33.3, 33.3, 30.4, 6.8, -6.8, 12.7]}, "relaxation_volume_Å3": {"HSE06": 11.1, "DD-r²SCAN": 11.3, "r²SCAN": 11.5}, "relaxation_volume_with_the_Fermi_level_at_the_conduction_band_Å3": {"HSE06": 12.0, "DD-r²SCAN": 12.1, "r²SCAN": 12.3}, "slopes_of_the_formation_energy": {"meV_per_%_of_biaxial_strain": {"(0 0 1), (1 0 0)": {"HSE06": -578, "DD-r²SCAN": -591, "r²SCAN": -582}, "(0 1 0)": {"HSE06": -567, "DD-r²SCAN": -584, "r²SCAN": -565}}, "meV_per_%_of_strain_under_uniaxial_stress": {"[1 1 0]": {"HSE06": -393, "DD-r²SCAN": -400, "r²SCAN": -424}, "[1 -1 0]": {"HSE06": -179, "DD-r²SCAN": -185, "r²SCAN": -168}, "[1 0 -1]": {"HSE06": -336, "DD-r²SCAN": -347, "r²SCAN": -348}, "[0 1 1]": {"HSE06": -393, "DD-r²SCAN": -400, "r²SCAN": -348}, "[1 0 1]": {"HSE06": -225, "DD-r²SCAN": -231, "r²SCAN": -210}, "[0 1 -1]": {"HSE06": -179, "DD-r²SCAN": -185, "r²SCAN": -210}}}}, {"charge": 0, "net_spin_μB": 0, "structure_in_HSE06": {"point_group_within_0.04_Å": "3m", "in_words": "One Ti has 3 C at 1.79 Å, 4 C at 2.06 to 2.19 Å and 3 C at 2.52 Å, and lies 0.49 Å from a site of C, which in the perfect crystal has 4 neighbours at a mean 1.53 Å. The host's other largest moves are C by 0.34 Å, C by 0.34 Å and C by 0.34 Å.", "nearest_atoms_Å": ["Ti 0.00 0.00 0.00", "C -0.76 0.76 -1.43", "C -0.76 -1.43 0.76", "C 1.43 0.76 0.76", "C 1.19 -1.19 -1.19", "C -1.53 -0.34 1.53", "C 0.34 1.53 1.53", "C -1.53 1.53 -0.34", "C -0.59 0.59 2.38", "C -2.38 0.59 0.59", "C -0.59 2.38 0.59"]}, "Bader_charges_and_volumes_in_HSE06": "Ti +1.59 e and 6.8 Å³", "elastic_dipole_eV": {"HSE06": [32.6, 32.6, 32.6, -10.4, 10.4, 10.4], "DD-r²SCAN": [33.0, 33.0, 33.0, -10.5, 10.5, 10.5], "r²SCAN": [32.1, 32.1, 32.1, -10.3, 10.3, 10.3]}, "relaxation_volume_Å3": {"HSE06": 11.1, "DD-r²SCAN": 11.2, "r²SCAN": 11.4}, "slopes_of_the_formation_energy": {"meV_per_%_of_biaxial_strain": {"(0 0 1), (0 1 0), (1 0 0)": {"HSE06": -573, "DD-r²SCAN": -586, "r²SCAN": -573}}, "meV_per_%_of_strain_under_uniaxial_stress": {"[1 1 0], [1 0 1], [0 1 -1]": {"HSE06": -389, "DD-r²SCAN": -397, "r²SCAN": -387}, "[1 -1 0], [1 0 -1], [0 1 1]": {"HSE06": -178, "DD-r²SCAN": -184, "r²SCAN": -179}}}}, {"charge": -1, "net_spin_μB": 1, "structure_in_HSE06": {"point_group_within_0.04_Å": "-42m", "in_words": "One Ti has 4 C at 1.84 to 1.85 Å and 12 C at 2.55 to 2.57 Å, and lies on a site of C, which in the perfect crystal has 4 neighbours at a mean 1.53 Å. The host's other largest moves are C by 0.31 Å, C by 0.31 Å, C by 0.31 Å and C by 0.31 Å. The largest moments, in μB, are 0.70 on Ti.", "nearest_atoms_Å": ["Ti 0.00 0.00 0.00", "C 1.06 -1.07 -1.06", "C -1.06 1.07 -1.06", "C -1.06 -1.07 1.06", "C 1.06 1.07 1.06", "C -1.80 -0.02 1.80", "C 1.80 -0.02 -1.80", "C -1.80 0.02 -1.80", "C 1.80 0.02 1.80", "C 0.02 1.82 1.81", "C 0.02 -1.82 -1.81", "C -0.03 1.82 -1.81", "C 1.81 -1.82 -0.03", "C -1.81 -1.82 0.02", "C -0.03 -1.82 1.81", "C 1.81 1.82 0.02", "C -1.81 1.82 -0.03"]}, "Bader_charges_and_volumes_in_HSE06": "Ti +1.44 e and 7.4 Å³", "elastic_dipole_eV": {"HSE06": [33.8, 41.6, 33.8, 0.0, 0.0, 0.0], "DD-r²SCAN": [34.1, 42.0, 34.1, 0.0, 0.0, 0.0], "r²SCAN": [32.7, 41.0, 32.7, 0.0, 0.0, 0.0]}, "relaxation_volume_Å3": {"HSE06": 12.4, "DD-r²SCAN": 12.5, "r²SCAN": 12.6}, "relaxation_volume_with_the_Fermi_level_at_the_conduction_band_Å3": {"HSE06": 11.5, "DD-r²SCAN": 11.6, "r²SCAN": 11.8}, "slopes_of_the_formation_energy": {"meV_per_%_of_biaxial_strain": {"(0 0 1), (1 0 0)": {"HSE06": -673, "DD-r²SCAN": -686, "r²SCAN": -667}, "(0 1 0)": {"HSE06": -577, "DD-r²SCAN": -589, "r²SCAN": -567}}, "meV_per_%_of_strain_under_uniaxial_stress": {"[1 1 0], [1 -1 0], [0 1 1], [0 1 -1]": {"HSE06": -333, "DD-r²SCAN": -339, "r²SCAN": -329}, "[1 0 -1], [1 0 1]": {"HSE06": -286, "DD-r²SCAN": -291, "r²SCAN": -280}}}}], "levels": [{"transition": "(+1/0)", "notes": ["In r²SCAN it lies outside the gap."], "above_the_valence_band_eV": {"HSE06": 0.04, "DD-r²SCAN": 0.18, "r²SCAN": -0.29}, "growth_of_its_distance_from_the_valence_band_meV_per_GPa": {"HSE06": 0, "DD-r²SCAN": 0, "r²SCAN": 0}, "growth_of_its_distance_from_the_conduction_band_meV_per_GPa": {"HSE06": 6, "DD-r²SCAN": 6, "r²SCAN": 6}}, {"transition": "(0/-1)", "above_the_valence_band_eV": {"HSE06": 4.2, "DD-r²SCAN": 4.3, "r²SCAN": 3.68}, "growth_of_its_distance_from_the_valence_band_meV_per_GPa": {"HSE06": 8, "DD-r²SCAN": 8, "r²SCAN": 7}, "growth_of_its_distance_from_the_conduction_band_meV_per_GPa": {"HSE06": -3, "DD-r²SCAN": -3, "r²SCAN": -2}}], "agreement_of_the_methods": "Each of the defect's volumes and slopes has 3 methods. Of the 22 that aren't close to zero, they agree on every sign, and their range is a median 3% of the largest size. They agree on the order of the charges' volumes.", "series_in_HSE06": {"hydrostatic_pressure": {"volume_change_%": [-1.5, 0.0, 1.5], "pressure_GPa": [7.27, 0.0, -6.85], "band_gap_eV": [5.365, 5.327, 5.29], "charge_+1": {"change_in_formation_energy_meV": [494, 0, -484], "the_same_at_the_conduction_band_meV": [532, 0, -521], "mean_distance_from_Ti_to_its_3_nearest_C_Å": [1.801, 1.809, 1.817]}, "charge_0": {"change_in_formation_energy_meV": [493, 0, -484], "mean_distance_from_Ti_to_its_3_nearest_C_Å": [1.781, 1.788, 1.796]}, "charge_-1": {"change_in_formation_energy_meV": [552, 0, -542], "mean_distance_from_Ti_to_its_4_nearest_C_Å": [1.838, 1.845, 1.853]}, "(+1/0)_above_the_valence_band_eV": [0.038, 0.038, 0.039], "(0/-1)_above_the_valence_band_eV": [4.257, 4.197, 4.139]}, "biaxial_strain_on_(0 0 1)_unless_another_is_named": {"strain_%": [-2.0, -1.0, 0.0, 1.0, 2.0], "stress_GPa": [-26.75, -12.89, 0.0, 11.97, 23.08], "volume_change_per_unit_strain": 1.76, "band_gap_eV": [5.068, 5.2, 5.327, 4.951, 4.59], "rise_of_the_valence_top_beyond_its_mean_slope_meV": [146, 69, 0, 130, 254], "what_spin–orbit_coupling_would_add_to_that_rise_meV": [0, 0, 0, -5, -5], "charge_+1": {"plane": ["(0 1 0)", "(0 1 0)", null, "(0 0 1)", "(0 0 1)"], "change_in_formation_energy_meV": [1242, 628, 0, -468, -959], "the_same_at_the_conduction_band_meV": [983, 501, 0, -844, -1696], "mean_distance_from_Ti_to_its_3_nearest_C_Å": [1.79, 1.8, 1.809, 1.818, 1.828]}, "charge_0": {"change_in_formation_energy_meV": [1141, 572, 0, -574, -1150], "mean_distance_from_Ti_to_its_3_nearest_C_Å": [1.771, 1.78, 1.788, 1.797, 1.807]}, "charge_-1": {"plane": ["(0 1 0)", "(0 1 0)", null, "(0 0 1)", "(0 0 1)"], "change_in_formation_energy_meV": [973, 500, 0, -822, -1648], "mean_distance_from_Ti_to_its_4_nearest_C_Å": [1.826, 1.836, 1.845, 1.854, 1.863]}, "(+1/0)_above_the_valence_band_eV": [-0.062, -0.018, 0.038, -0.067, -0.153], "notes": ["At -2%, -1%, +1% and +2%, (+1/0) lies in the valence band, so the charge +1 isn't stable in the gap there, though the supercell holds it."], "(0/-1)_above_the_valence_band_eV": [4.029, 4.125, 4.197, 3.949, 3.699]}, "uniaxial_stress_along_[1 1 0]_unless_another_is_named": {"strain_%": [-1.0, 0.0, 1.0], "stress_GPa": [-12.67, 0.0, 11.93], "volume_change_per_unit_strain": 0.87, "band_gap_eV": [5.246, 5.327, 5.129], "rise_of_the_valence_top_beyond_its_mean_slope_meV": [52, 0, 63], "what_spin–orbit_coupling_would_add_to_that_rise_meV": [-4, 0, -4], "charge_+1": {"direction": ["[1 -1 0]", null, "[1 1 0]"], "change_in_formation_energy_meV": [218, 0, -360], "the_same_at_the_conduction_band_meV": [137, 0, -559], "mean_distance_from_Ti_to_its_3_nearest_C_Å": [1.806, 1.809, 1.815]}, "charge_0": {"direction": ["[1 -1 0]", null, "[1 1 0]"], "change_in_formation_energy_meV": [173, 0, -388], "mean_distance_from_Ti_to_its_3_nearest_C_Å": [1.786, 1.788, 1.795]}, "charge_-1": {"direction": ["[1 0 -1]", null, "[1 1 0]"], "change_in_formation_energy_meV": [214, 0, -409], "mean_distance_from_Ti_to_its_4_nearest_C_Å": [1.841, 1.845, 1.85]}, "(+1/0)_above_the_valence_band_eV": [-0.007, 0.038, 0.01], "notes": ["At -1%, (+1/0) lies in the valence band, so the charge +1 isn't stable in the gap there, though the supercell holds it."], "(0/-1)_above_the_valence_band_eV": [4.238, 4.197, 4.177]}}, "run_times": ["HSE06 relaxation and search for lower states of the perfect supercell, in the DFT code (256 atoms): 571 s on 8 vCPUs (AMD EPYC).", "HSE06 relaxation and search for lower states, in the DFT code, 4 runs (256 atoms): 27 to 51 s each on one H200.", "HSE06 relaxations and searches for lower states under strain of the perfect supercell, in the DFT code, 3 runs (256 atoms): 35 to 52 s each on one H200.", "HSE06 relaxations and searches for lower states under strain of the perfect supercell, in the DFT code, 3 runs (256 atoms): 32 to 60 s each on one H100.", "HSE06 relaxations and searches for lower states under strain, in the DFT code, 3 runs (256 atoms): 158 to 267 s each on one H200.", "DD-r²SCAN relaxation and search for lower states of the perfect supercell, in the DFT code (256 atoms): 37 s on one H200.", "DD-r²SCAN relaxation and search for lower states, in the DFT code, 3 runs (256 atoms): 39 to 62 s each on one H200.", "r²SCAN relaxation and search for lower states of the perfect supercell, in the DFT code (256 atoms): 114 s on 8 vCPUs (AMD EPYC).", "r²SCAN relaxation and search for lower states, in the DFT code, 3 runs (256 atoms): 210 to 556 s each on 8 vCPUs (AMD EPYC, Intel Xeon)."]}